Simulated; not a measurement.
{"film": "amorphous SnO₂", "defect": "an oxygen vacancy", "series": "Oxygen vacancies in amorphous SnO₂, from site to site", "method": "Plane-wave PAW DFT in our DFT code, at the one k-point (¼, ¼, ¼) and at the film's own fixed lattice. r²SCAN found the structures, with the middle of a smooth cutoff at 330 eV in the searches and then at 540 eV. HSE06, DD-PBE0 and HISS are single points at those structures, at 510 eV. DD-PBE0 has 1/ε∞ = 0.259 of exact exchange, by the film's calculated ε∞, and HISS is a double range-separated hybrid. An even number of electrons was relaxed without spin, and then tested for a lower magnetic state in r²SCAN, but in the hybrids only at saddles with a narrow gap. \"HSE06, relaxed\" is no single point, but has each structure converged again in HSE06. At each charge DFT relaxed starting structures about the site, and for a full shell that stayed there a learned potential proposed more. The lowest form at the site was taken, which needn't be the lowest in the cell. Where hops were searched, it then settled, step by step, into any lower minimum that it reaches with its electrons kept, either over less than 0.2 eV or, if that minimum is no hop away, by a way no higher than its lowest hop. Values are for the settled form unless they say otherwise. A vacancy lies at that O site of the perfect film which is left over when all O are matched to those by the least movement, so it can move while trapped electrons stay on some of the same metals. An ionised one often settles at another site, and its main level then includes that move. Annealing, which wasn't done, would let an ionised one find lower sites and the glass close up further about it, and so raise its levels. Where no other start held two electrons, some moved metals or an O by 1 to 3 Å to make room for them, and how fast such a form arises is unknown. A hop moves an O or H by over 1.5 Å to another site, or changes what an H is bonded to. It keeps any trapped electrons at every minimum and saddle on its way, and in r²SCAN has a barrier back of at least 0.15 eV. Its barrier is r²SCAN's highest saddle over the start, with no zero-point energy or correction for images. Where it has several, those within 0.1 eV of that one were tested too, and some lower ones, as where its prefactor is large. Its rate adds the waiting time over any of them that lengthens the wait by a quarter or more in some method. An untested one may still be the slowest. A rate is along that one way, and counts no time in any minimum but the start. A hop's end may fall further. A single hop may be undone, so these aren't the activation energies of diffusion. Climbing-image nudged elastic bands (NEBs) ran towards the likeliest neighbouring minima. A saddle was sought at each hump, and any that converged was relaxed down both sides, until saddles, or NEBs with no hump, joined the two ends, or a few rounds had run. The lowest hops found are given, with each sort of end in turn. Rates are from harmonic transition-state theory with quantum modes and no thermal expansion, times Skodje and Truhlar's tunnelling factor for a parabolic barrier. A prefactor is one saddle's rate divided by exp(−barrier/kT), so it includes the zero-point energy, which the barrier leaves out. Every method's rate has r²SCAN's prefactor, in which any other mode within 15 cm⁻¹ of zero counts as 15. The modes are the whole cell's, at the lower cutoff. Structures and charges are r²SCAN's. A metal counts as bonded to O and to H within 2.6 and 2.35 Å for Sn. A bond to O is broken or made if it passes that by 0.15 Å on both sides. Coordinates are in Å from the O, the vacant site, the H or the middle of two H.", "film's_making": "The film is modelled by 6 cubic and periodic cells of 156 atoms, with no surface and no hydrogen of their own. They're fully oxidised (Sn at +4), so no cation dopes them, and they have no carriers. A learned potential cooled each from a melt, at 30 K/ps from 1,900 to 700 K, at no pressure. r²SCAN relaxed the cells to zero pressure, though a cube keeps a shear stress, mostly of 1 to 2 GPa, and aged them: it put a vacancy (neutral, and +2) or a proton at each O, or a hydride beside each metal atom, relaxed, undid that and relaxed again, and kept forms that were over 0.04 eV lower with no O–O or metal–metal bond. A wider search can still find lower ones. A sputtered or ALD film isn't made so, and its structure may differ.", "known_errors": "A random sample of defects was repeated, across some tens of amorphous oxides of In or Sn with various other cations. At the same structures, 55 r²SCAN barriers differed in VASP by 0.04 eV (root mean square; 5% of their mean). Against the RPA at the same structures, 227 barriers differed by 14% of their mean in r²SCAN, 8% in HSE06, 7% in DD-PBE0 and 18% in HISS (root mean squares). On average r²SCAN's were 7% lower, and HISS's 7% higher. The following tests are of the same methods in amorphous In–Ga–Zn oxides, and not in this film. At 34 sites r²SCAN's search was repeated with twice the effort and another seed. Of their 50 lowest barriers, 37 stayed within 0.05 eV. The rest moved by a median of 24%, and three several-fold, mostly as the defect began in another form. At the full cutoff and with opposite finite differences, 12 hops' r²SCAN prefactors moved by 0.08 of a decade (root mean square; 20%), but the harmonic approximation itself wasn't tested. Converged again in cells eight times as large, in r²SCAN at the lower cutoff, 61 barriers moved by 0.10 eV (root mean square; 12% of their mean), and most where the defect rearranges the film widely. Nine more had saddles whose filled level lay over r²SCAN's conduction edge or within 0.3 eV of it, and at least four of those ionised. Even with their electrons kept at the defect, the nine fell by 25% on average (17% in HSE06 at those structures), and two by over 75%. ", "lab_check": "Nothing that this method gives for defects in this film has been checked against measurements. Against six measured amorphous oxides with Sn or Mg, HSE06's gaps were on average 31% too narrow, and HISS's and DD-PBE0's 12 and 15% off (root mean squares). What follows is of the same method in oxides of In, Ga and Zn alone. We found no measured barrier or rate that is known to be this defect's, so these values are unchecked. Models of films' anneals and transistors' drift that were built on like calculations have missed their tests against measurements.", "cell": {"atoms": "Sn52 O104", "side_Å": 12.75, "film's_density_g/cm³": 6.41}, "site": "cell 6, site 104 (Sn3), an O that was chosen at random, apart from its cell's others", "charges": [{"charge": "+2", "start": {"vacant_O_site_in_the_perfect_film": {"its_metals_(and_how_many_O_each_has)": "Sn at 1.99 Å (5 O), Sn at 2.05 Å (6 O), Sn at 2.21 Å (6 O)", "Bader_charge_e": -1.28, "electron's_potential_energy_over_the_mean_at_O_eV": -0.33}}, "search": "13 relaxations at neighbouring places, 26 NEBs and 19 saddles", "hops": [{"hop": "the vacancy moves", "saddles_on_the_way": 1, "film's_change": {"furthest_move": "O by 2.07 Å", "move_over_0.5_Å": "5 O and 1 Sn", "bonds_broken": "2 Sn–O", "bonds_made": "4 Sn–O"}, "saddle": {"its_unstable_mode_moves_most": "O", "moving_O's_metals": "Sn at 2.00 Å (5 O), Sn at 2.04 Å (6 O)", "atoms_within_3.5_Å_of_the_moving_O_xyz": "O 0.00 0.00 0.00; Sn -1.32 0.44 -1.43; Sn -0.24 -2.00 0.30; O 2.38 0.62 -0.64; O -1.63 -1.62 -1.17; O -0.78 -1.30 2.19; O -0.06 1.94 -1.87; O -2.75 0.66 -0.02; Sn 1.40 2.44 -0.54; O 1.63 -2.03 1.29; Sn -2.20 0.16 1.97; O 2.11 0.31 2.28; O 0.84 2.91 1.33; Sn 2.40 -0.57 -2.27; Sn 3.20 -0.74 0.82; O -1.34 1.83 2.62; O 0.71 -3.28 -0.90", "imaginary_wavenumber_cm⁻¹": 91}, "end": {"metals_about_the_emptied_site": "Sn3"}, "end_over_the_start_eV": {"r²SCAN": -0.29, "HSE06": -0.19, "DD-PBE0": -0.19, "HISS": -0.19}, "barrier_eV": {"r²SCAN": 0.53, "HSE06": 0.57, "DD-PBE0": 0.58, "HISS": 0.59}, "barrier's_range_across_methods": {"eV": 0.06, "percent_of_their_mean": 11}, "zero-point_change_eV": -0.02, "rates": {"100 °C": {"prefactor_THz": 5.8, "log10_of_the_rate_per_second": {"r²SCAN": 5.6, "HSE06": 5.0, "DD-PBE0": 5.0, "HISS": 4.8}, "range_in_decades": 0.9}, "250 °C": {"prefactor_THz": 5.5, "log10_of_the_rate_per_second": {"r²SCAN": 7.7, "HSE06": 7.2, "DD-PBE0": 7.2, "HISS": 7.0}, "range_in_decades": 0.6}, "400 °C": {"prefactor_THz": 5.3, "log10_of_the_rate_per_second": {"r²SCAN": 8.8, "HSE06": 8.4, "DD-PBE0": 8.4, "HISS": 8.3}, "range_in_decades": 0.5}}}, {"hop": "the vacancy moves", "saddles_on_the_way": 4, "at_the_highest": "a rearrangement on the way", "film's_change": {"furthest_move": "O by 1.62 Å", "move_over_0.5_Å": "19 O and 3 Sn", "bonds_broken": "13 Sn–O", "bonds_made": "10 Sn–O"}, "saddle": {"its_unstable_mode_moves_most": "O", "moving_O's_metals": "Sn at 1.99 Å (6 O), Sn at 1.99 Å (5 O)", "atoms_within_3.5_Å_of_the_moving_O_xyz": "O 0.00 0.00 0.00; Sn 0.21 0.46 -1.92; Sn -1.41 -0.90 1.08; O 1.22 -1.23 1.87; O 1.89 -1.05 -1.55; Sn 1.90 -2.06 0.11; O -1.90 -2.06 -0.47; O 1.37 2.03 -1.45; O -1.69 0.58 2.33; O -1.34 2.16 -1.74; O -1.42 -0.24 -2.74; O -0.21 3.12 0.76; Sn 1.78 2.80 0.54; O 1.56 1.69 2.50", "imaginary_wavenumber_cm⁻¹": 90}, "end": {"metals_about_the_emptied_site": "Sn3"}, "end_over_the_start_eV": {"r²SCAN": 0.27, "HSE06": 0.25, "DD-PBE0": 0.24, "HISS": 0.14}, "barrier_eV": {"r²SCAN": 1.06, "HSE06": 0.96, "DD-PBE0": 0.96, "HISS": 0.87}, "barrier's_range_across_methods": {"eV": 0.19, "percent_of_their_mean": 19}, "zero-point_change_eV": 0.01, "rates": {"100 °C": {"prefactor_THz": 27.0, "log10_of_the_rate_per_second": {"r²SCAN": -0.8, "HSE06": 0.4, "DD-PBE0": 0.4, "HISS": 1.7}, "range_in_decades": 2.5}, "250 °C": {"prefactor_THz": 32.0, "log10_of_the_rate_per_second": {"r²SCAN": 3.3, "HSE06": 4.2, "DD-PBE0": 4.2, "HISS": 5.1}, "range_in_decades": 1.8}, "400 °C": {"prefactor_THz": 34.0, "log10_of_the_rate_per_second": {"r²SCAN": 5.6, "HSE06": 6.3, "DD-PBE0": 6.3, "HISS": 7.0}, "range_in_decades": 1.4}}}, {"hop": "the vacancy moves", "saddles_on_the_way": 4, "film's_change": {"furthest_move": "O by 3.29 Å", "move_over_0.5_Å": "25 O and 11 Sn", "bonds_broken": "18 Sn–O", "bonds_made": "16 Sn–O"}, "saddle": {"its_unstable_mode_moves_most": "O", "moving_O's_metals": "Sn at 1.94 Å (5 O), Sn at 2.06 Å (7 O)", "atoms_within_3.5_Å_of_the_moving_O_xyz": "O 0.00 0.00 0.00; Sn -1.20 -1.46 0.45; Sn 1.18 0.22 -1.68; O 1.83 1.62 -0.24; O -0.57 2.09 -1.51; O -1.40 -0.53 2.27; O 0.05 -2.70 -0.50; Sn 2.46 0.39 1.20; O 2.48 -1.09 -0.63; O -0.22 -1.20 -2.56; O -2.70 -0.84 -0.66; Sn -2.27 1.09 -1.50; O -0.92 2.42 1.54; Sn 0.38 3.08 0.00; O 1.20 1.15 2.65; O 2.14 -1.29 2.32; Sn 0.26 -0.37 3.42", "imaginary_wavenumber_cm⁻¹": 132}, "end": {"metals_about_the_emptied_site": "Sn3"}, "end_over_the_start_eV": {"r²SCAN": 0.24, "HSE06": 0.25, "DD-PBE0": 0.23, "HISS": 0.02}, "barrier_eV": {"r²SCAN": 2.17, "HSE06": 2.31, "DD-PBE0": 2.32, "HISS": 2.42}, "barrier's_range_across_methods": {"eV": 0.25, "percent_of_their_mean": 11}, "zero-point_change_eV": -0.06, "rates": {"100 °C": {"prefactor_THz": 1200.0, "log10_of_the_rate_per_second": {"r²SCAN": -14.3, "HSE06": -16.2, "DD-PBE0": -16.3, "HISS": -17.7}, "range_in_decades": 3.4}, "250 °C": {"prefactor_THz": 1100.0, "log10_of_the_rate_per_second": {"r²SCAN": -5.9, "HSE06": -7.2, "DD-PBE0": -7.3, "HISS": -8.3}, "range_in_decades": 2.4}, "400 °C": {"prefactor_THz": 1100.0, "log10_of_the_rate_per_second": {"r²SCAN": -1.2, "HSE06": -2.3, "DD-PBE0": -2.3, "HISS": -3.1}, "range_in_decades": 1.9}}, "notes": ["Its prefactor is unusually large, as the modes are much softer at the saddle. The harmonic rate may be too high, or another of its saddles may limit it."]}], "notes": ["At the start, relaxing in HSE06 led to another structure, with a move of 0.7 Å, so that has no value."]}, {"charge": "0", "start": {"vacant_O_site_in_the_perfect_film": {"its_metals_(and_how_many_O_each_has)": "Sn at 1.99 Å (5 O), Sn at 2.05 Å (6 O), Sn at 2.21 Å (6 O)", "Bader_charge_e": -1.28, "electron's_potential_energy_over_the_mean_at_O_eV": -0.33}, "trapped_electrons": {"of_the_highest_filled_level": "Sn with 3 O has 34% (and gains 1.01 e)"}}, "search": "14 relaxations at neighbouring places, 13 NEBs and 20 saddles", "ionising": "It can give electrons to the conduction band. In r²SCAN the lowest such way found has its top 0.80 eV over the start. That is only an upper bound, and has no rate, since the band lies well over its true edge at this k-point. That way is lower than any hop that was found at this charge, so in r²SCAN it would probably ionise first.", "hops": [{"hop": "the vacancy moves", "saddles_on_the_way": 2, "film's_change": {"furthest_move": "O by 3.80 Å", "move_over_0.5_Å": "15 O and 5 Sn", "bonds_broken": "11 Sn–O", "bonds_made": "9 Sn–O"}, "saddle": {"its_unstable_mode_moves_most": "O", "moving_O's_metals": "Sn at 1.95 Å (5 O), Sn at 2.13 Å (6 O), Sn at 2.59 Å (6 O)", "atoms_within_3.5_Å_of_the_moving_O_xyz": "O 0.00 0.00 0.00; Sn -1.61 -1.10 0.02; Sn 1.99 0.52 0.57; O 1.31 1.83 -0.90; O -0.40 -2.34 -1.01; Sn 1.10 0.39 -2.31; O -1.84 -0.13 1.89; O 2.28 -0.85 -1.15; O 1.03 1.45 2.14; Sn -0.10 0.04 2.92; O 2.18 -1.00 1.91; O -1.19 2.72 1.00; O -0.15 -1.01 -3.14", "imaginary_wavenumber_cm⁻¹": 165}, "end": {"trapped_electrons": {"of_the_highest_filled_level": "Sn with 4 O has 36% (and gains 0.86 e)"}, "metals_about_the_emptied_site": "Sn3"}, "end_over_the_start_eV": {"r²SCAN": 0.11, "HSE06": 0.0, "DD-PBE0": 0.01, "HISS": -0.04}, "barrier_eV": {"r²SCAN": 2.41, "HSE06": 2.38, "DD-PBE0": 2.39, "HISS": 2.41}, "barrier's_range_across_methods": {"eV": 0.03, "percent_of_their_mean": 1}, "zero-point_change_eV": 0.01, "rates": {"100 °C": {"prefactor_THz": 3.9, "log10_of_the_rate_per_second": {"r²SCAN": -19.9, "HSE06": -19.5, "DD-PBE0": -19.7, "HISS": -19.9}, "range_in_decades": 0.4}, "250 °C": {"prefactor_THz": 4.2, "log10_of_the_rate_per_second": {"r²SCAN": -10.6, "HSE06": -10.3, "DD-PBE0": -10.4, "HISS": -10.6}, "range_in_decades": 0.3}, "400 °C": {"prefactor_THz": 4.3, "log10_of_the_rate_per_second": {"r²SCAN": -5.4, "HSE06": -5.2, "DD-PBE0": -5.3, "HISS": -5.4}, "range_in_decades": 0.2}}, "notes": ["At the end, in r²SCAN, the highest filled level lies over the conduction edge or within 0.3 eV of it, so in a larger cell the band may take its electrons."]}], "notes": ["The search went on past any minimum in which its electrons stayed on the same two metals, or in the same lone pair of a Sn, Sb or Ge, and counted that as its own site.", "At the start, relaxing in HSE06 led to another structure, with a move of 0.6 Å, so that has no value."]}], "note_on_the_runs": "A run of rough relaxations has up to four, with the time of all and the steps of the longest.", "run_times": ["rough r²SCAN relaxations of a search, in our DFT code, 8 runs (155 atoms): 272 to 1,467 s each on 4 vCPUs (AMD EPYC, Intel Xeon).", "rough r²SCAN bands, with their saddles and descents, in our DFT code, 39 runs (155 atoms): 221 to 4,431 s each on 4 vCPUs (AMD EPYC, AMD EPYC 9755, Intel Xeon).", "r²SCAN saddle search and single point, in our DFT code, 5 runs (155 atoms): 261 to 321 s each on 8 vCPUs (AMD EPYC, AMD EPYC 9755, Intel Xeon).", "single points in HSE06, DD-PBE0, HISS, with the search for lower states, in our DFT code, 8 runs (155 atoms): 34 to 95 s each on one H100.", "HSE06 saddle search and single point, in our DFT code, 4 runs (155 atoms): 26 to 47 s each on one H100.", "r²SCAN relaxation and single point, in our DFT code, 4 runs (155 atoms): 134 to 244 s each on 8 vCPUs (AMD EPYC, Intel Xeon).", "HSE06 relaxation and single point, in our DFT code, 4 runs (155 atoms): 26 to 34 s each on one H100.", "the whole cell's rough r²SCAN force constants, by finite differences, in our DFT code, 7 runs (155 atoms): 146 to 186 s each on one H100.", "single points in r²SCAN, HSE06, DD-PBE0, HISS, with the search for lower states, in our DFT code, 2 runs (155 atoms): 37 to 60 s each on one H100."]}